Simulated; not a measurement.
{"reaction": "Sn(OH)Cl + H2O → Sn(OH)2 + HCl", "what": "Protolysis in the gas: the OH of H2O takes the place of Cl on Sn, and that leaves with its H.", "about": "One reaction of two uncharged molecules in the gas. The first is a precursor for atomic layer or chemical vapour deposition, a fragment of one or the product of its earlier exchanges, and the other a co-reactant, etchant, by-product or radical that it may meet. Such reactions run where doses overlap, and are only analogues of those on a surface. The reaction was listed by rule, so the same pair may react faster in another way, and its molecules may never have been made. Each is taken as a monomer, though some, such as BH3 and many of Al's, dimerise. Formulas show which atoms are joined, and no multiple bonds.", "method": {"program": "PySCF 2.15.1, in Gaussian basis sets with density fitting. Elements beyond Kr have scalar-relativistic core potentials, and lighter ones no relativity.", "search": "The learned potential OrbMol-v2 searched each molecule's shapes, conformers and spins. It sought the path from random guesses with the bonds half made, and by drawing the free molecules together, and followed each saddle down on both sides. Isomers of one complex are taken to interconvert freely.", "structures": "The lowest few forms of each molecule and the lowest path's saddles were relaxed in ωB97X-D3(BJ), in def2-TZVP with def2-SVP on C and H. So were that path's intermediates, and the reactants' complex and the deepest one where the potential binds them by over 34 kJ/mol, in one whole spin. That functional also gave the harmonic vibrations (by finite differences), the dipoles, the Mayer bond orders and the Hirshfeld charges, whose free atoms are spherical, spin-restricted Hartree–Fock ones.", "energies": "Single points on those structures in def2-TZVPD, with no counterpoise correction. ωB97M-V is the main method, and each molecule has the spin that is lowest in it. Open shells are unrestricted, and so is a singlet saddle, pair's complex or molecule with a partly filled d shell, where ωB97X-D3(BJ) finds that lower. Those states were tested for stability only in that functional, from which the others start. The d⁰ molecules of Cr, Ru and Os were tested too, unless a doubt says otherwise, but are taken as open shells only where all four functionals prefer that by 8 kJ/mol or more, since exact exchange favours it. Other singlet molecules are restricted and untested. r²SCAN has no exact exchange, and usually puts barriers too low. Spin–orbit coupling is left out, but for the levels of free O, OH and halogen atoms, which are from separate first-order PBE0 runs in our DFT code.", "CCSD(T)": "On restricted Hartree–Fock orbitals with a frozen core, in def2-TZVPP, plus MP2's change on going to def2-QZVPP. It isn't extrapolated to a complete basis. Transition metals' outer s and p shells, and the d shells of Ga to Br and In to I, are correlated in these valence bases with no counterpoise correction, which overbinds their saddles and complexes (by up to 26 kJ/mol, or 39%, in a few tests in MP2).", "thermal_terms": "Ideal gases at 1 bar, of rigid rotors with unscaled harmonic vibrations, each in one conformer. The entropy of modes under about 100 cm⁻¹ is damped by Grimme's formula. All the methods share these terms.", "rates": "Transition-state theory from the free reactants over each saddle, with Eckart's tunnelling. That is in series with their meeting, as hard spheres 5 Å across, and with the products' parting, by detailed balance with such a meeting (or for a single product, with its falling apart at kT/h). They're forward rates, in the limit of high pressure, with any complex in a steady state. An error of 10 kJ/mol changes one eightfold at 300 °C. The shared entropies' error can be tenfold too, and isn't in the spread."}, "known_errors": ["Against measurements on small molecules, ωB97M-V missed three of our five marks. Its reaction enthalpies are off by 7 kJ/mol on average (8%) in 27 cases with no transition metal, which passed, and by 20 (24%) in 14 with one, which missed. Its 16 rates of abstraction are off threefold on average, which passed. Its 12 other rates are off twentyfold, and their changes between like cases by 106%, which missed. The worst are its only two of transition metals: Ti(NMe2)4 with NH3 is ten million times too slow, for no known reason, and Fe(CO)4 with H2, which changes spin, 20,000 times too fast. Its 20 activation energies are off by 7 kJ/mol (42%), which missed. In that order CCSD(T), which lacks that Ti case, is off by 6%, 16%, elevenfold, eightfold and 21%. Four more cases have no calculated rate. Nearly all the rates are of silanes and germanes, and none is of Mo, W, Ru, Rh or Ir, nor of an exchange between centres, a silylation, an addition to an oxo or a transfer of O.", "In 47 random cases with a rate, most of them small, a separate search from other random starts gave one over ten times higher in 1 (2%), by 300,000 times, and over ten times lower in 2.", "DFT refines only the potential's lowest saddle for a stage, unless that fails. "], "molecules": {"Sn(OH)Cl": {"spin": "singlet", "reacting_bonds": ["Sn–Cl 2.37 Å, order 0.94"], "charges_e": ["Sn +0.52"], "dipole_D": 1.85, "symmetry_number": 1}, "H2O": {"spin": "singlet", "reacting_bonds": ["H–O 0.96 Å, order 1.00"], "dipole_D": 2.05, "symmetry_number": 2}, "Sn(OH)2": {"spin": "singlet", "reacting_bonds": ["Sn–O 1.98 Å, order 0.94"], "charges_e": ["Sn +0.51"], "dipole_D": 2.57, "symmetry_number": 1}, "HCl": {"spin": "singlet", "reacting_bonds": ["H–Cl 1.28 Å, order 0.99"], "dipole_D": 1.26, "symmetry_number": 1}}, "reaction_enthalpy_at_298_K_kJ_mol": {"ωB97M-V": 63.6, "PW6B95-D3(BJ)": 68.4, "PBE0-D3(BJ)": 69.8, "r²SCAN-D4": 63.3, "CCSD(T)": 61.4, "range": "8.4 kJ/mol, 13% of their mean size", "signs": "agree"}, "of_which_zero_point_kJ_mol": -6.5, "reaction_entropy_at_298_K_J_mol_K": -8.6, "ωB97M-V_reaction_free_energy_at_1_bar_kJ_mol": {"100 °C": 66.7, "200 °C": 67.4, "300 °C": 68.0, "400 °C": 68.4}, "paths": [{"whole_spin": "singlet", "tries": 72, "path": "The lowest found. A lower one may exist.", "stages": [{"no_barrier": "On the potential the free products can fall together into the reactants' complex with no barrier. ωB97X-D3(BJ) single points at 20 places on that approach, from +0 to -140 kJ/mol over those molecules in their lowest spins, show none over 4 kJ/mol, though one between two of them wouldn't show, and that functional and basis tend to bind more than ωB97M-V does."}], "lowest_complexes_found": [{"what": "the reactants' complex", "enthalpy_over_the_free_reactants_at_298_K_kJ_mol": {"ωB97M-V": -54.7, "PW6B95-D3(BJ)": -50.5, "PBE0-D3(BJ)": -52.8, "r²SCAN-D4": -56.7, "range": "6.2 kJ/mol, 12% of their mean size", "signs": "agree"}, "entropy_at_298_K_J_mol_K": -130.4, "parting": ["Sn–Cl 2.41 Å, order 0.85", "H–O 0.97 Å, order 0.95"], "forming": ["Sn–O 2.41 Å, order 0.32", "H–Cl 2.78 Å, order 0.03"], "charge_on_the_first_reactants_atoms_e": -0.15}]}], "rates": {"no_saddle": "The methods enter only by the reaction's free energy, so their agreement says nothing of the rate's error.", "°C": [100, 200, 300, 400], "log10_rate_constant_cm3_per_molecule_and_s": {"ωB97M-V": [-18.7, -16.8, -15.5, -14.6], "PW6B95-D3(BJ)": [-19.4, -17.3, -15.9, -14.9], "PBE0-D3(BJ)": [-19.6, -17.5, -16.1, -15.1], "r²SCAN-D4": [-18.7, -16.8, -15.5, -14.6], "CCSD(T)": [-18.4, -16.5, -15.3, -14.4], "range": [1.2, 1.0, 0.8, 0.7]}, "ωB97M-V_log10_chance_per_collision": [-9.5, -7.6, -6.3, -5.4], "ωB97M-V_limited_at_300_°C_by": "the products' parting, so this is only a ceiling, and the need to line up can make the real rate far lower"}, "run_times": ["search over shapes, conformers and spins, with the learned potential OrbMol-v2, 4 runs (2 to 5 atoms): 10 to 20 s each on 4 vCPUs (AMD EPYC, Intel Xeon).", "ωB97X-D3(BJ) relaxations and vibrations, and single points in four functionals, in PySCF, 4 runs (2 to 5 atoms): 8 to 124 s each on 4 vCPUs (AMD EPYC).", "search for a reaction's path, with the learned potential OrbMol-v2 (7 atoms): 112 s on 16 vCPUs (AMD EPYC).", "ωB97X-D3(BJ) single points along a path, in PySCF (7 atoms): 94 s on 8 vCPUs (Intel Xeon).", "ωB97X-D3(BJ) relaxation of a complex, its vibrations, and single points in four functionals, in PySCF (7 atoms): 176 s on 8 vCPUs (Intel Xeon).", "CCSD(T) in a triple-zeta basis, and MP2 in that and a quadruple-zeta one, in PySCF, 4 runs (2 to 5 atoms): 4 to 80 s each on 4 vCPUs (AMD EPYC)."]}